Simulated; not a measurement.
{"series": "Thermal ALD from [RhCl(CO)2]2 and O2", "what_changes": "the film or its face", "about": "These values are gathered from the members' own records, and the series may have further members that aren't given here. A pair of members is compared in the methods that have both. The methods disagree on it if two put it in opposite orders, each by more than any stated margin, and it's otherwise too close to tell if one is within that margin. Signs are counted likewise. A percentage is null where the mean size is within the margin. Agreement between methods doesn't show that they're right.", "quantities": [{"quantity": "the lowest temperature at which the film grows, limited or not, in K", "methods_and_checks": ["Our own mean-field simulations of thermal ALD on one face of the film, every 25 °C from 50 to 650 °C, with rate constants from plane-wave DFT: rev-vdW-DF2's structures and vibrations, and each functional's single points. Doses are 10 Pa of the precursor for 2 s and 100 Pa of each co-reactant for 10 s. optB88-vdW is close kin to rev-vdW-DF2, and RPBE has no dispersion, which can give a molecule a false barrier to landing. The model has only the film's own surface and buries free carbon only where a quantity says so, so it can miss the decomposition that ends a real window. It assumes that by-products never return, so that an uphill cycle can run, that a dose of Si or B limits itself, and that just one layer of a compound film can react in a cycle, and mixes freely. It also assumes that H and a co-reactant's own species don't crowd the precursor's, though in DFT's layers they do. Many windows rest on that, so a note gives rev-vdW-DF2's value with shared crowding where it differs. Each cycle has its own list of steps, whose choice can change a carbon-bearing precursor's growth hundreds of times, and decide whether there is any. A full layer can jam, since a step's products need their whole size in it, which can give a false lack of growth. Growth can be very sensitive to those sizes: making one residue 7% smaller cut one cycle's a hundredfold, and giving fragments that differ only in H their own sizes, in place of one, moved some onsets by over 200 K, in several functionals alike. Growth counts as the film's where it's near its composition, the precursor doesn't go on depositing with its residues, and no one foreign solid stays favoured, with over one atom a nm² of its foreign elements on the face, through all the doses (in unlimited growth, the precursor's) of the last cycle, or of most of the last ones where they swing. One usually is after some dose, so a real film may be impure. Growth doesn't count as self-limited where a longer dose of the precursor, or of a co-reactant with Al or Zn, was found to raise the deposit steeply, to several layers. All four functionals put every checked deposition from a halide, a carbonyl or RuO4 too far uphill, by about half of its enthalpy's mean size, so a lack of growth, or etching, may be false even where they agree. This model missed our pass mark against published processes (70% of each outcome right, and temperatures within 50 K, better than guessing their median and 75% in order). So did an earlier version, whose cases guided its changes. It ran at its own doses, on flat faces, and is fitted to no case, but wasn't built blind to any. Growth counted, self-limited or not, at any temperature that the paper tried, unless one foreign solid stayed favoured. The figures are rev-vdW-DF2's. Its new cases are too few for a pass. Of 6 processes that grew the metal, it grew it in 3, but all of those are just old cases with one more dose. In 6 that grew an oxide or a nitride, it grew no metal, but nothing else either. For 7 precursors, its temperatures of decomposition were a mean 219 K from the published ones (42% of the absolute temperature; +162 K with its sign), or 120 K (23%; +40 K) if their carbon can become graphite, against 85 K for guessing their median. Many of the published ones are only upper bounds, and one is disputed. On the old cases, which are no test of the changes, it grew the metal in 19 of the 24 that did (RPBE in 4, and rev-vdW-DF2 in 2 if every adsorbate crowds every other), and wrongly in 3 of the 11 that didn't. It was off by 78 K (16%; +58 K) in 18 lowest reported temperatures of growth, against 47 K for guessing, and by 267 K (50%; +255 K) in 8 of decomposition, or 126 K (24%; +37 K) with graphite, against 86 K. Temperatures outside 50 to 650 °C count as those ends, and without graphite 9 of the 15 precursors didn't decompose below 650 °C. Most of the processes that grew the metal burn the ligands of Ru, Rh or Ir, and none confirms the model's growth from a chloride, or of a silicide or an aluminide. The model also missed our pass mark on published processes for Co, Cu, Ni, Pt, W and four nitrides, with no silicide or aluminide among them. They were listed beforehand, but the model was then changed after runs on closely related cycles, and a few weren't calculated. In rev-vdW-DF2 it grew the metal in 13 of 15 that did (7 if every adsorbate crowds every other, and 4 in RPBE), though two of those were only a Cu precursor's own decomposition. The count stayed at 13 until more of nitrogen's steps were added, which made it 14, but that came after these results had been seen, so the gain is no test. It grew the metal in just 2 of 12 more that had been set aside as poorer tests. It grew a conducting nitride in 2 of 10 that did, and only from 450 °C. Of 28 that gave an oxide, another nitride or nothing, it wrongly grew the conductor in 11 (4 with that crowding), and nothing in 14. With O₂ or O₃ as the only co-reactant, all 12 processes of Co, Cu, Ni and W really gave oxides, but it gave the metal in 7. It was off by a mean 122 K (23% of the absolute temperature; +89 K with its sign) in 11 lowest reported temperatures of growth, most of all on the nitrides, against 79 K for guessing their median. In 11 temperatures of decomposition, many only bounds and none on Cu or Ni, it was off by 264 K (51%; +264 K), or 135 K (26%; +84 K) with graphite, against 66 K. Those figures count as 650 °C the 2 that didn't grow below that, and the 7 that didn't decompose (1 with graphite)."], "members": [{"member": "Rh(100)", "note": "At 200 °C rev-vdW-DF2 favours solid RhO2 after O2, by 0.52 eV an atom. The model keeps such atoms on top, for another dose to remove, so a real film may be less pure, or that solid. The precursor's carbon has no sink in the model's main runs, so any that stays shuts the face, and limits the growth by assumption. A lack of deposition by the precursor alone, or a window's upper end, is therefore no sign that it's stable. In the other limit, if its carbon can also become graphite with no barrier, which may be too easy, the precursor alone first goes on depositing at 200 °C in rev-vdW-DF2. Only bare C atoms and chains become graphite, so any other fragments can jam the face, and delay that by over 100 K. RhCl3 (which is assumed to be as volatile as RhI3) or RhO2 leaves as fast as its vapour pressure in the model allows at 475 to 575 °C in rev-vdW-DF2; 550 to 650 °C in r²SCAN+rVV10; 525 to 650 °C in optB88-vdW; 350 to 425 °C in RPBE. That rate is an upper bound, and the pressure can be several powers of ten off, so any etching, onset or end of growth there is unsure. Near or below the simulated amounts of O*, DFT's layers rebuild the face or react, so their saturation is unsure, and a real face may go on reacting.", "rev-vdW-DF2": 448.0, "r²SCAN+rVV10": 473.0, "optB88-vdW": 473.0, "RPBE": 423.0}, {"member": "Rh(111)", "note": "At 250 °C rev-vdW-DF2 favours solid RhO2 after O2, by 0.34 eV an atom. The model keeps such atoms on top, for another dose to remove, so a real film may be less pure, or that solid. The precursor's carbon has no sink in the model's main runs, so any that stays shuts the face, and limits the growth by assumption. A lack of deposition by the precursor alone, or a window's upper end, is therefore no sign that it's stable. In the other limit, if its carbon can also become graphite with no barrier, which may be too easy, the precursor alone first goes on depositing at 250 °C in rev-vdW-DF2. Only bare C atoms and chains become graphite, so any other fragments can jam the face, and delay that by over 100 K. RhCl3 (which is assumed to be as volatile as RhI3) or RhO2 leaves as fast as its vapour pressure in the model allows at 475 to 650 °C in rev-vdW-DF2; 550 to 650 °C in r²SCAN+rVV10; 525 to 650 °C in optB88-vdW; 350 to 400 °C in RPBE. That rate is an upper bound, and the pressure can be several powers of ten off, so any etching, onset or end of growth there is unsure. At 250 °C in rev-vdW-DF2; 275 to 300 °C in r²SCAN+rVV10; 225 to 250 °C in optB88-vdW the face grows under a layer of RhCl3*, whose volatility is assumed and whose size is rough, so that growth may be false.", "rev-vdW-DF2": 523.0, "r²SCAN+rVV10": 548.0, "optB88-vdW": 498.0, "RPBE": 623.0}, {"member": "Rh(211)", "note": "At 300 °C rev-vdW-DF2 favours solid RhO2 after O2, by 0.44 eV an atom. The model keeps such atoms on top, for another dose to remove, so a real film may be less pure, or that solid. In the model all sites are alike, and each fragment and top has the best place that was found, so on this face every site can act as the step's edge, and the terraces have no paths of their own. The precursor's carbon has no sink in the model's main runs, so any that stays shuts the face, and limits the growth by assumption. A lack of deposition by the precursor alone, or a window's upper end, is therefore no sign that it's stable. In the other limit, if its carbon can also become graphite with no barrier, which may be too easy, the precursor alone first goes on depositing at 175 °C in rev-vdW-DF2. Only bare C atoms and chains become graphite, so any other fragments can jam the face, and delay that by over 100 K. RhCl3 (which is assumed to be as volatile as RhI3) or RhO2 leaves as fast as its vapour pressure in the model allows at 475 to 575 °C in rev-vdW-DF2; 550 to 650 °C in r²SCAN+rVV10; 525 to 650 °C in optB88-vdW; 350 to 425 °C in RPBE. That rate is an upper bound, and the pressure can be several powers of ten off, so any etching, onset or end of growth there is unsure. In rev-vdW-DF2 at 325 to 650 °C the cycles leave over 1.5 units of adsorbed oxide on each nm². It's crowded by its footprint, a rough rule on which the growth can depend strongly. Near or below the simulated amounts of O*, DFT's layers rebuild the face or react, so their saturation is unsure, and a real face may go on reacting.", "rev-vdW-DF2": 573.0, "r²SCAN+rVV10": 548.0, "optB88-vdW": 598.0, "RPBE": 398.0}], "agreement": {"margin": 25.0, "all methods but RPBE": {"on_each_member's_sign": {"agree": 3, "disagree": 0}, "on_each_pair's_order": {"agree": 1, "disagree": 0, "too_close_to_tell": 2}}, "all methods": {"on_each_member's_sign": {"agree": 3, "disagree": 0}, "on_each_pair's_order": {"agree": 0, "disagree": 1, "too_close_to_tell": 2}}, "r²SCAN+rVV10 against rev-vdW-DF2": {"on_each_member's_sign": {"agree": 3, "disagree": 0}, "on_each_pair's_order": {"agree": 2, "disagree": 0, "too_close_to_tell": 1}, "mean_difference": 8.33, "mean_absolute_difference_as_percent_of_the_mean_size": 4.9, "mean_absolute_difference_in_changes_between_members_as_percent_of_their_mean_size": 40.0}, "optB88-vdW against rev-vdW-DF2": {"on_each_member's_sign": {"agree": 3, "disagree": 0}, "on_each_pair's_order": {"agree": 2, "disagree": 0, "too_close_to_tell": 1}, "mean_difference": 8.33, "mean_absolute_difference_as_percent_of_the_mean_size": 4.9, "mean_absolute_difference_in_changes_between_members_as_percent_of_their_mean_size": 40.0}, "RPBE against rev-vdW-DF2": {"on_each_member's_sign": {"agree": 3, "disagree": 0}, "on_each_pair's_order": {"agree": 1, "disagree": 1, "too_close_to_tell": 1}, "mean_difference": -33.3, "mean_absolute_difference_as_percent_of_the_mean_size": 19.4, "mean_absolute_difference_in_changes_between_members_as_percent_of_their_mean_size": 220.0}}}, {"quantity": "the lowest temperature at which the precursor by itself goes on depositing its metal, or a carbide, nitride, oxide or phosphide of it, in K", "methods_and_checks": ["Our own mean-field simulations of thermal ALD on one face of the film, every 25 °C from 50 to 650 °C, with rate constants from plane-wave DFT: rev-vdW-DF2's structures and vibrations, and each functional's single points. Doses are 10 Pa of the precursor for 2 s and 100 Pa of each co-reactant for 10 s. optB88-vdW is close kin to rev-vdW-DF2, and RPBE has no dispersion, which can give a molecule a false barrier to landing. The model has only the film's own surface and buries free carbon only where a quantity says so, so it can miss the decomposition that ends a real window. It assumes that by-products never return, so that an uphill cycle can run, that a dose of Si or B limits itself, and that just one layer of a compound film can react in a cycle, and mixes freely. It also assumes that H and a co-reactant's own species don't crowd the precursor's, though in DFT's layers they do. Many windows rest on that, so a note gives rev-vdW-DF2's value with shared crowding where it differs. Each cycle has its own list of steps, whose choice can change a carbon-bearing precursor's growth hundreds of times, and decide whether there is any. A full layer can jam, since a step's products need their whole size in it, which can give a false lack of growth. Growth can be very sensitive to those sizes: making one residue 7% smaller cut one cycle's a hundredfold, and giving fragments that differ only in H their own sizes, in place of one, moved some onsets by over 200 K, in several functionals alike. Growth counts as the film's where it's near its composition, the precursor doesn't go on depositing with its residues, and no one foreign solid stays favoured, with over one atom a nm² of its foreign elements on the face, through all the doses (in unlimited growth, the precursor's) of the last cycle, or of most of the last ones where they swing. One usually is after some dose, so a real film may be impure. Growth doesn't count as self-limited where a longer dose of the precursor, or of a co-reactant with Al or Zn, was found to raise the deposit steeply, to several layers. All four functionals put every checked deposition from a halide, a carbonyl or RuO4 too far uphill, by about half of its enthalpy's mean size, so a lack of growth, or etching, may be false even where they agree. This model missed our pass mark against published processes (70% of each outcome right, and temperatures within 50 K, better than guessing their median and 75% in order). So did an earlier version, whose cases guided its changes. It ran at its own doses, on flat faces, and is fitted to no case, but wasn't built blind to any. Growth counted, self-limited or not, at any temperature that the paper tried, unless one foreign solid stayed favoured. The figures are rev-vdW-DF2's. Its new cases are too few for a pass. Of 6 processes that grew the metal, it grew it in 3, but all of those are just old cases with one more dose. In 6 that grew an oxide or a nitride, it grew no metal, but nothing else either. For 7 precursors, its temperatures of decomposition were a mean 219 K from the published ones (42% of the absolute temperature; +162 K with its sign), or 120 K (23%; +40 K) if their carbon can become graphite, against 85 K for guessing their median. Many of the published ones are only upper bounds, and one is disputed. On the old cases, which are no test of the changes, it grew the metal in 19 of the 24 that did (RPBE in 4, and rev-vdW-DF2 in 2 if every adsorbate crowds every other), and wrongly in 3 of the 11 that didn't. It was off by 78 K (16%; +58 K) in 18 lowest reported temperatures of growth, against 47 K for guessing, and by 267 K (50%; +255 K) in 8 of decomposition, or 126 K (24%; +37 K) with graphite, against 86 K. Temperatures outside 50 to 650 °C count as those ends, and without graphite 9 of the 15 precursors didn't decompose below 650 °C. Most of the processes that grew the metal burn the ligands of Ru, Rh or Ir, and none confirms the model's growth from a chloride, or of a silicide or an aluminide. The model also missed our pass mark on published processes for Co, Cu, Ni, Pt, W and four nitrides, with no silicide or aluminide among them. They were listed beforehand, but the model was then changed after runs on closely related cycles, and a few weren't calculated. In rev-vdW-DF2 it grew the metal in 13 of 15 that did (7 if every adsorbate crowds every other, and 4 in RPBE), though two of those were only a Cu precursor's own decomposition. The count stayed at 13 until more of nitrogen's steps were added, which made it 14, but that came after these results had been seen, so the gain is no test. It grew the metal in just 2 of 12 more that had been set aside as poorer tests. It grew a conducting nitride in 2 of 10 that did, and only from 450 °C. Of 28 that gave an oxide, another nitride or nothing, it wrongly grew the conductor in 11 (4 with that crowding), and nothing in 14. With O₂ or O₃ as the only co-reactant, all 12 processes of Co, Cu, Ni and W really gave oxides, but it gave the metal in 7. It was off by a mean 122 K (23% of the absolute temperature; +89 K with its sign) in 11 lowest reported temperatures of growth, most of all on the nitrides, against 79 K for guessing their median. In 11 temperatures of decomposition, many only bounds and none on Cu or Ni, it was off by 264 K (51%; +264 K), or 135 K (26%; +84 K) with graphite, against 66 K. Those figures count as 650 °C the 2 that didn't grow below that, and the 7 that didn't decompose (1 with graphite)."], "members": [{"member": "Rh(100)", "note": "The precursor's carbon has no sink in the model's main runs, so any that stays shuts the face, and limits the growth by assumption. A lack of deposition by the precursor alone, or a window's upper end, is therefore no sign that it's stable. In the other limit, if its carbon can also become graphite with no barrier, which may be too easy, the precursor alone first goes on depositing at 200 °C in rev-vdW-DF2. Only bare C atoms and chains become graphite, so any other fragments can jam the face, and delay that by over 100 K. RhCl3 (which is assumed to be as volatile as RhI3) leaves as fast as its vapour pressure in the model allows at 475 to 575 °C in rev-vdW-DF2; 550 to 650 °C in r²SCAN+rVV10; 525 to 650 °C in optB88-vdW. That rate is an upper bound, and the pressure can be several powers of ten off, so any etching, onset or end of growth there is unsure. Near or below the simulated amounts of O*, DFT's layers rebuild the face or react, so their saturation is unsure, and a real face may go on reacting.", "rev-vdW-DF2": 473.0, "r²SCAN+rVV10": 548.0, "optB88-vdW": 473.0, "RPBE": 448.0}, {"member": "Rh(111)", "note": "The precursor's carbon has no sink in the model's main runs, so any that stays shuts the face, and limits the growth by assumption. A lack of deposition by the precursor alone, or a window's upper end, is therefore no sign that it's stable. In the other limit, if its carbon can also become graphite with no barrier, which may be too easy, the precursor alone first goes on depositing at 250 °C in rev-vdW-DF2. Only bare C atoms and chains become graphite, so any other fragments can jam the face, and delay that by over 100 K. RhCl3 (which is assumed to be as volatile as RhI3) leaves as fast as its vapour pressure in the model allows at 475 to 650 °C in rev-vdW-DF2; 550 to 650 °C in r²SCAN+rVV10; 525 to 650 °C in optB88-vdW. That rate is an upper bound, and the pressure can be several powers of ten off, so any etching, onset or end of growth there is unsure.", "rev-vdW-DF2": 523.0, "r²SCAN+rVV10": 573.0, "optB88-vdW": 523.0, "RPBE": 423.0}, {"member": "Rh(211)", "note": "In the model all sites are alike, and each fragment and top has the best place that was found, so on this face every site can act as the step's edge, and the terraces have no paths of their own. The precursor's carbon has no sink in the model's main runs, so any that stays shuts the face, and limits the growth by assumption. A lack of deposition by the precursor alone, or a window's upper end, is therefore no sign that it's stable. In the other limit, if its carbon can also become graphite with no barrier, which may be too easy, the precursor alone first goes on depositing at 175 °C in rev-vdW-DF2. Only bare C atoms and chains become graphite, so any other fragments can jam the face, and delay that by over 100 K. RhCl3 (which is assumed to be as volatile as RhI3) leaves as fast as its vapour pressure in the model allows at 475 to 575 °C in rev-vdW-DF2; 550 to 650 °C in r²SCAN+rVV10; 525 to 650 °C in optB88-vdW. That rate is an upper bound, and the pressure can be several powers of ten off, so any etching, onset or end of growth there is unsure. Near or below the simulated amounts of O*, DFT's layers rebuild the face or react, so their saturation is unsure, and a real face may go on reacting.", "rev-vdW-DF2": 448.0, "r²SCAN+rVV10": 498.0, "optB88-vdW": 473.0, "RPBE": 423.0}], "agreement": {"margin": 25.0, "all methods but RPBE": {"on_each_member's_sign": {"agree": 3, "disagree": 0}, "on_each_pair's_order": {"agree": 1, "disagree": 0, "too_close_to_tell": 2}}, "all methods": {"on_each_member's_sign": {"agree": 3, "disagree": 0}, "on_each_pair's_order": {"agree": 0, "disagree": 0, "too_close_to_tell": 3}}, "r²SCAN+rVV10 against rev-vdW-DF2": {"on_each_member's_sign": {"agree": 3, "disagree": 0}, "on_each_pair's_order": {"agree": 1, "disagree": 0, "too_close_to_tell": 2}, "mean_difference": 58.3, "mean_absolute_difference_as_percent_of_the_mean_size": 12.1, "mean_absolute_difference_in_changes_between_members_as_percent_of_their_mean_size": 33.3}, "optB88-vdW against rev-vdW-DF2": {"on_each_member's_sign": {"agree": 3, "disagree": 0}, "on_each_pair's_order": {"agree": 2, "disagree": 0, "too_close_to_tell": 1}, "mean_difference": 8.33, "mean_absolute_difference_as_percent_of_the_mean_size": 1.7, "mean_absolute_difference_in_changes_between_members_as_percent_of_their_mean_size": 33.3}, "RPBE against rev-vdW-DF2": {"on_each_member's_sign": {"agree": 3, "disagree": 0}, "on_each_pair's_order": {"agree": 0, "disagree": 0, "too_close_to_tell": 3}, "mean_absolute_difference_as_percent_of_the_mean_size": 10.4, "mean_absolute_difference_in_changes_between_members_as_percent_of_their_mean_size": 100.0}}}, {"quantity": "the lowest temperature at which the precursor by itself goes on depositing if its carbon can also become graphite with no barrier, in K", "methods_and_checks": ["Our own mean-field simulations of thermal ALD on one face of the film, every 25 °C from 50 to 650 °C, with rate constants from plane-wave DFT: rev-vdW-DF2's structures and vibrations, and each functional's single points. Doses are 10 Pa of the precursor for 2 s and 100 Pa of each co-reactant for 10 s. optB88-vdW is close kin to rev-vdW-DF2, and RPBE has no dispersion, which can give a molecule a false barrier to landing. The model has only the film's own surface and buries free carbon only where a quantity says so, so it can miss the decomposition that ends a real window. It assumes that by-products never return, so that an uphill cycle can run, that a dose of Si or B limits itself, and that just one layer of a compound film can react in a cycle, and mixes freely. It also assumes that H and a co-reactant's own species don't crowd the precursor's, though in DFT's layers they do. Many windows rest on that, so a note gives rev-vdW-DF2's value with shared crowding where it differs. Each cycle has its own list of steps, whose choice can change a carbon-bearing precursor's growth hundreds of times, and decide whether there is any. A full layer can jam, since a step's products need their whole size in it, which can give a false lack of growth. Growth can be very sensitive to those sizes: making one residue 7% smaller cut one cycle's a hundredfold, and giving fragments that differ only in H their own sizes, in place of one, moved some onsets by over 200 K, in several functionals alike. Growth counts as the film's where it's near its composition, the precursor doesn't go on depositing with its residues, and no one foreign solid stays favoured, with over one atom a nm² of its foreign elements on the face, through all the doses (in unlimited growth, the precursor's) of the last cycle, or of most of the last ones where they swing. One usually is after some dose, so a real film may be impure. Growth doesn't count as self-limited where a longer dose of the precursor, or of a co-reactant with Al or Zn, was found to raise the deposit steeply, to several layers. All four functionals put every checked deposition from a halide, a carbonyl or RuO4 too far uphill, by about half of its enthalpy's mean size, so a lack of growth, or etching, may be false even where they agree. This model missed our pass mark against published processes (70% of each outcome right, and temperatures within 50 K, better than guessing their median and 75% in order). So did an earlier version, whose cases guided its changes. It ran at its own doses, on flat faces, and is fitted to no case, but wasn't built blind to any. Growth counted, self-limited or not, at any temperature that the paper tried, unless one foreign solid stayed favoured. The figures are rev-vdW-DF2's. Its new cases are too few for a pass. Of 6 processes that grew the metal, it grew it in 3, but all of those are just old cases with one more dose. In 6 that grew an oxide or a nitride, it grew no metal, but nothing else either. For 7 precursors, its temperatures of decomposition were a mean 219 K from the published ones (42% of the absolute temperature; +162 K with its sign), or 120 K (23%; +40 K) if their carbon can become graphite, against 85 K for guessing their median. Many of the published ones are only upper bounds, and one is disputed. On the old cases, which are no test of the changes, it grew the metal in 19 of the 24 that did (RPBE in 4, and rev-vdW-DF2 in 2 if every adsorbate crowds every other), and wrongly in 3 of the 11 that didn't. It was off by 78 K (16%; +58 K) in 18 lowest reported temperatures of growth, against 47 K for guessing, and by 267 K (50%; +255 K) in 8 of decomposition, or 126 K (24%; +37 K) with graphite, against 86 K. Temperatures outside 50 to 650 °C count as those ends, and without graphite 9 of the 15 precursors didn't decompose below 650 °C. Most of the processes that grew the metal burn the ligands of Ru, Rh or Ir, and none confirms the model's growth from a chloride, or of a silicide or an aluminide. The model also missed our pass mark on published processes for Co, Cu, Ni, Pt, W and four nitrides, with no silicide or aluminide among them. They were listed beforehand, but the model was then changed after runs on closely related cycles, and a few weren't calculated. In rev-vdW-DF2 it grew the metal in 13 of 15 that did (7 if every adsorbate crowds every other, and 4 in RPBE), though two of those were only a Cu precursor's own decomposition. The count stayed at 13 until more of nitrogen's steps were added, which made it 14, but that came after these results had been seen, so the gain is no test. It grew the metal in just 2 of 12 more that had been set aside as poorer tests. It grew a conducting nitride in 2 of 10 that did, and only from 450 °C. Of 28 that gave an oxide, another nitride or nothing, it wrongly grew the conductor in 11 (4 with that crowding), and nothing in 14. With O₂ or O₃ as the only co-reactant, all 12 processes of Co, Cu, Ni and W really gave oxides, but it gave the metal in 7. It was off by a mean 122 K (23% of the absolute temperature; +89 K with its sign) in 11 lowest reported temperatures of growth, most of all on the nitrides, against 79 K for guessing their median. In 11 temperatures of decomposition, many only bounds and none on Cu or Ni, it was off by 264 K (51%; +264 K), or 135 K (26%; +84 K) with graphite, against 66 K. Those figures count as 650 °C the 2 that didn't grow below that, and the 7 that didn't decompose (1 with graphite)."], "members": [{"member": "Rh(100)", "note": "The precursor's carbon has no sink in the model's main runs, so any that stays shuts the face, and limits the growth by assumption. A lack of deposition by the precursor alone, or a window's upper end, is therefore no sign that it's stable. In the other limit, if its carbon can also become graphite with no barrier, which may be too easy, the precursor alone first goes on depositing at 200 °C in rev-vdW-DF2. Only bare C atoms and chains become graphite, so any other fragments can jam the face, and delay that by over 100 K. RhCl3 (which is assumed to be as volatile as RhI3) leaves as fast as its vapour pressure in the model allows at 475 to 575 °C in rev-vdW-DF2; 550 to 650 °C in r²SCAN+rVV10; 525 to 650 °C in optB88-vdW. That rate is an upper bound, and the pressure can be several powers of ten off, so any etching, onset or end of growth there is unsure. Near or below the simulated amounts of O*, DFT's layers rebuild the face or react, so their saturation is unsure, and a real face may go on reacting.", "rev-vdW-DF2": 473.0, "r²SCAN+rVV10": 548.0, "optB88-vdW": 473.0, "RPBE": 448.0}, {"member": "Rh(111)", "note": "The precursor's carbon has no sink in the model's main runs, so any that stays shuts the face, and limits the growth by assumption. A lack of deposition by the precursor alone, or a window's upper end, is therefore no sign that it's stable. In the other limit, if its carbon can also become graphite with no barrier, which may be too easy, the precursor alone first goes on depositing at 250 °C in rev-vdW-DF2. Only bare C atoms and chains become graphite, so any other fragments can jam the face, and delay that by over 100 K. RhCl3 (which is assumed to be as volatile as RhI3) leaves as fast as its vapour pressure in the model allows at 475 to 650 °C in rev-vdW-DF2; 550 to 650 °C in r²SCAN+rVV10; 525 to 650 °C in optB88-vdW. That rate is an upper bound, and the pressure can be several powers of ten off, so any etching, onset or end of growth there is unsure.", "rev-vdW-DF2": 523.0, "r²SCAN+rVV10": 573.0, "optB88-vdW": 523.0, "RPBE": 423.0}, {"member": "Rh(211)", "note": "In the model all sites are alike, and each fragment and top has the best place that was found, so on this face every site can act as the step's edge, and the terraces have no paths of their own. The precursor's carbon has no sink in the model's main runs, so any that stays shuts the face, and limits the growth by assumption. A lack of deposition by the precursor alone, or a window's upper end, is therefore no sign that it's stable. In the other limit, if its carbon can also become graphite with no barrier, which may be too easy, the precursor alone first goes on depositing at 175 °C in rev-vdW-DF2. Only bare C atoms and chains become graphite, so any other fragments can jam the face, and delay that by over 100 K. RhCl3 (which is assumed to be as volatile as RhI3) leaves as fast as its vapour pressure in the model allows at 475 to 575 °C in rev-vdW-DF2; 550 to 650 °C in r²SCAN+rVV10; 525 to 650 °C in optB88-vdW. That rate is an upper bound, and the pressure can be several powers of ten off, so any etching, onset or end of growth there is unsure. Near or below the simulated amounts of O*, DFT's layers rebuild the face or react, so their saturation is unsure, and a real face may go on reacting.", "rev-vdW-DF2": 448.0, "r²SCAN+rVV10": 498.0, "optB88-vdW": 473.0, "RPBE": 423.0}], "agreement": {"margin": 25.0, "all methods but RPBE": {"on_each_member's_sign": {"agree": 3, "disagree": 0}, "on_each_pair's_order": {"agree": 1, "disagree": 0, "too_close_to_tell": 2}}, "all methods": {"on_each_member's_sign": {"agree": 3, "disagree": 0}, "on_each_pair's_order": {"agree": 0, "disagree": 0, "too_close_to_tell": 3}}, "r²SCAN+rVV10 against rev-vdW-DF2": {"on_each_member's_sign": {"agree": 3, "disagree": 0}, "on_each_pair's_order": {"agree": 1, "disagree": 0, "too_close_to_tell": 2}, "mean_difference": 58.3, "mean_absolute_difference_as_percent_of_the_mean_size": 12.1, "mean_absolute_difference_in_changes_between_members_as_percent_of_their_mean_size": 33.3}, "optB88-vdW against rev-vdW-DF2": {"on_each_member's_sign": {"agree": 3, "disagree": 0}, "on_each_pair's_order": {"agree": 2, "disagree": 0, "too_close_to_tell": 1}, "mean_difference": 8.33, "mean_absolute_difference_as_percent_of_the_mean_size": 1.7, "mean_absolute_difference_in_changes_between_members_as_percent_of_their_mean_size": 33.3}, "RPBE against rev-vdW-DF2": {"on_each_member's_sign": {"agree": 3, "disagree": 0}, "on_each_pair's_order": {"agree": 0, "disagree": 0, "too_close_to_tell": 3}, "mean_absolute_difference_as_percent_of_the_mean_size": 10.4, "mean_absolute_difference_in_changes_between_members_as_percent_of_their_mean_size": 100.0}}}, {"quantity": "the width of the film's window of self-limited growth up to 400 °C, in K (25 for each temperature in it)", "methods_and_checks": ["Our own mean-field simulations of thermal ALD on one face of the film, every 25 °C from 50 to 650 °C, with rate constants from plane-wave DFT: rev-vdW-DF2's structures and vibrations, and each functional's single points. Doses are 10 Pa of the precursor for 2 s and 100 Pa of each co-reactant for 10 s. optB88-vdW is close kin to rev-vdW-DF2, and RPBE has no dispersion, which can give a molecule a false barrier to landing. The model has only the film's own surface and buries free carbon only where a quantity says so, so it can miss the decomposition that ends a real window. It assumes that by-products never return, so that an uphill cycle can run, that a dose of Si or B limits itself, and that just one layer of a compound film can react in a cycle, and mixes freely. It also assumes that H and a co-reactant's own species don't crowd the precursor's, though in DFT's layers they do. Many windows rest on that, so a note gives rev-vdW-DF2's value with shared crowding where it differs. Each cycle has its own list of steps, whose choice can change a carbon-bearing precursor's growth hundreds of times, and decide whether there is any. A full layer can jam, since a step's products need their whole size in it, which can give a false lack of growth. Growth can be very sensitive to those sizes: making one residue 7% smaller cut one cycle's a hundredfold, and giving fragments that differ only in H their own sizes, in place of one, moved some onsets by over 200 K, in several functionals alike. Growth counts as the film's where it's near its composition, the precursor doesn't go on depositing with its residues, and no one foreign solid stays favoured, with over one atom a nm² of its foreign elements on the face, through all the doses (in unlimited growth, the precursor's) of the last cycle, or of most of the last ones where they swing. One usually is after some dose, so a real film may be impure. Growth doesn't count as self-limited where a longer dose of the precursor, or of a co-reactant with Al or Zn, was found to raise the deposit steeply, to several layers. All four functionals put every checked deposition from a halide, a carbonyl or RuO4 too far uphill, by about half of its enthalpy's mean size, so a lack of growth, or etching, may be false even where they agree. This model missed our pass mark against published processes (70% of each outcome right, and temperatures within 50 K, better than guessing their median and 75% in order). So did an earlier version, whose cases guided its changes. It ran at its own doses, on flat faces, and is fitted to no case, but wasn't built blind to any. Growth counted, self-limited or not, at any temperature that the paper tried, unless one foreign solid stayed favoured. The figures are rev-vdW-DF2's. Its new cases are too few for a pass. Of 6 processes that grew the metal, it grew it in 3, but all of those are just old cases with one more dose. In 6 that grew an oxide or a nitride, it grew no metal, but nothing else either. For 7 precursors, its temperatures of decomposition were a mean 219 K from the published ones (42% of the absolute temperature; +162 K with its sign), or 120 K (23%; +40 K) if their carbon can become graphite, against 85 K for guessing their median. Many of the published ones are only upper bounds, and one is disputed. On the old cases, which are no test of the changes, it grew the metal in 19 of the 24 that did (RPBE in 4, and rev-vdW-DF2 in 2 if every adsorbate crowds every other), and wrongly in 3 of the 11 that didn't. It was off by 78 K (16%; +58 K) in 18 lowest reported temperatures of growth, against 47 K for guessing, and by 267 K (50%; +255 K) in 8 of decomposition, or 126 K (24%; +37 K) with graphite, against 86 K. Temperatures outside 50 to 650 °C count as those ends, and without graphite 9 of the 15 precursors didn't decompose below 650 °C. Most of the processes that grew the metal burn the ligands of Ru, Rh or Ir, and none confirms the model's growth from a chloride, or of a silicide or an aluminide. The model also missed our pass mark on published processes for Co, Cu, Ni, Pt, W and four nitrides, with no silicide or aluminide among them. They were listed beforehand, but the model was then changed after runs on closely related cycles, and a few weren't calculated. In rev-vdW-DF2 it grew the metal in 13 of 15 that did (7 if every adsorbate crowds every other, and 4 in RPBE), though two of those were only a Cu precursor's own decomposition. The count stayed at 13 until more of nitrogen's steps were added, which made it 14, but that came after these results had been seen, so the gain is no test. It grew the metal in just 2 of 12 more that had been set aside as poorer tests. It grew a conducting nitride in 2 of 10 that did, and only from 450 °C. Of 28 that gave an oxide, another nitride or nothing, it wrongly grew the conductor in 11 (4 with that crowding), and nothing in 14. With O₂ or O₃ as the only co-reactant, all 12 processes of Co, Cu, Ni and W really gave oxides, but it gave the metal in 7. It was off by a mean 122 K (23% of the absolute temperature; +89 K with its sign) in 11 lowest reported temperatures of growth, most of all on the nitrides, against 79 K for guessing their median. In 11 temperatures of decomposition, many only bounds and none on Cu or Ni, it was off by 264 K (51%; +264 K), or 135 K (26%; +84 K) with graphite, against 66 K. Those figures count as 650 °C the 2 that didn't grow below that, and the 7 that didn't decompose (1 with graphite)."], "members": [{"member": "Rh(100)", "note": "At 200 °C rev-vdW-DF2 favours solid RhO2 after O2, by 0.52 eV an atom. The model keeps such atoms on top, for another dose to remove, so a real film may be less pure, or that solid. The precursor's carbon has no sink in the model's main runs, so any that stays shuts the face, and limits the growth by assumption. A lack of deposition by the precursor alone, or a window's upper end, is therefore no sign that it's stable. In the other limit, if its carbon can also become graphite with no barrier, which may be too easy, the precursor alone first goes on depositing at 200 °C in rev-vdW-DF2. Only bare C atoms and chains become graphite, so any other fragments can jam the face, and delay that by over 100 K. RhCl3 (which is assumed to be as volatile as RhI3) or RhO2 leaves as fast as its vapour pressure in the model allows at 475 to 575 °C in rev-vdW-DF2; 550 to 650 °C in r²SCAN+rVV10; 525 to 650 °C in optB88-vdW; 350 to 425 °C in RPBE. That rate is an upper bound, and the pressure can be several powers of ten off, so any etching, onset or end of growth there is unsure. Near or below the simulated amounts of O*, DFT's layers rebuild the face or react, so their saturation is unsure, and a real face may go on reacting."}, {"member": "Rh(111)", "note": "At 250 °C rev-vdW-DF2 favours solid RhO2 after O2, by 0.34 eV an atom. The model keeps such atoms on top, for another dose to remove, so a real film may be less pure, or that solid. The precursor's carbon has no sink in the model's main runs, so any that stays shuts the face, and limits the growth by assumption. A lack of deposition by the precursor alone, or a window's upper end, is therefore no sign that it's stable. In the other limit, if its carbon can also become graphite with no barrier, which may be too easy, the precursor alone first goes on depositing at 250 °C in rev-vdW-DF2. Only bare C atoms and chains become graphite, so any other fragments can jam the face, and delay that by over 100 K. RhCl3 (which is assumed to be as volatile as RhI3) or RhO2 leaves as fast as its vapour pressure in the model allows at 475 to 650 °C in rev-vdW-DF2; 550 to 650 °C in r²SCAN+rVV10; 525 to 650 °C in optB88-vdW; 350 to 400 °C in RPBE. That rate is an upper bound, and the pressure can be several powers of ten off, so any etching, onset or end of growth there is unsure. At 250 °C in rev-vdW-DF2; 275 to 300 °C in r²SCAN+rVV10; 225 to 250 °C in optB88-vdW the face grows under a layer of RhCl3*, whose volatility is assumed and whose size is rough, so that growth may be false.", "rev-vdW-DF2": 25.0, "RPBE": 0.0}, {"member": "Rh(211)", "note": "In the model all sites are alike, and each fragment and top has the best place that was found, so on this face every site can act as the step's edge, and the terraces have no paths of their own. The precursor's carbon has no sink in the model's main runs, so any that stays shuts the face, and limits the growth by assumption. A lack of deposition by the precursor alone, or a window's upper end, is therefore no sign that it's stable. In the other limit, if its carbon can also become graphite with no barrier, which may be too easy, the precursor alone first goes on depositing at 175 °C in rev-vdW-DF2. Only bare C atoms and chains become graphite, so any other fragments can jam the face, and delay that by over 100 K. RhCl3 (which is assumed to be as volatile as RhI3) or RhO2 leaves as fast as its vapour pressure in the model allows at 475 to 575 °C in rev-vdW-DF2; 550 to 650 °C in r²SCAN+rVV10; 525 to 650 °C in optB88-vdW; 350 to 425 °C in RPBE. That rate is an upper bound, and the pressure can be several powers of ten off, so any etching, onset or end of growth there is unsure. In rev-vdW-DF2 at 325 to 650 °C the cycles leave over 1.5 units of adsorbed oxide on each nm². It's crowded by its footprint, a rough rule on which the growth can depend strongly. Near or below the simulated amounts of O*, DFT's layers rebuild the face or react, so their saturation is unsure, and a real face may go on reacting.", "rev-vdW-DF2": 0.0, "r²SCAN+rVV10": 0.0, "optB88-vdW": 0.0, "RPBE": 25.0}]}]}